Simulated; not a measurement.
{"property": "ideal tensile strength", "host": "ZnSe", "host_structure": "zinc-blende", "load": "tension along [1 0 0]", "series": ["Ideal strengths of zinc-blende ZnSe", "The ideal strength of zinc-blende crystals in tension along [1 0 0]"], "definition": "The crystal is stretched along [1 0 0], which is z, with its atoms and the other five stresses relaxed. The x axis is along [0 1 0]. The ideal strength is the first peak of the true stress against the engineering strain, along a path that keeps the cell's periodicity and the symmetry that the load leaves. It is an upper bound for a crystal with no defects, and real ones usually fail far below it.", "method": "r²SCAN, PBEsol and RPBE each relaxed the crystal and followed its own path, in VASP 6.6.1 (a patched build), in a cell of 2 atoms with 5,832 k-points and Gaussian smearing of 0.1 eV. All values are from plane waves to 600 eV and the PAW datasets Zn_GW and Se_GW. Stresses were corrected for the basis's Pulay stress. An optimiser of ours relaxed whatever the load's symmetry leaves free, until what was left should change the stress by about 1% or 0.02 GPa, though a point, even the peak, can be some 6% high where the crystal is about to give way. The highest point was then nudged, within that symmetry, and relaxed again more tightly. A fall of under 2% or 0.03 GPa isn't counted as a peak. The peak is the highest calculated point, so its strain can be off by half a step, and its stress can be about 2% low. HSE06 is a single point at r²SCAN's peak, on 125 k-points. Its stress is the slope of its energy along that path, with r²SCAN's change to the finer mesh added, so it only estimates its own peak. The runs had no spin, and at the highest stress a start from parallel moments found no lower state. r²SCAN's path was tested near its highest stress, and further back if it was unstable there. The test took the phonons by finite displacements (Phonopy), at the 16 wavevectors of a supercell of 32 atoms with 64 k-points, and long waves in every direction from the elastic constants under that stress. It misses instabilities at other wavevectors, and any that has healed by that strain. Wavevectors are in the conventional cell's reciprocal vectors. A long wave's stiffness isn't given where a phonon at Γ is imaginary. Gaps are those on the k-mesh. There is no spin–orbit coupling, zero-point motion or temperature.", "known_errors": "On the cases calculated so far, the main method missed its check against published measurements, most of them taken from abstracts or at second hand: the limit in tension should be at least the strength of the best whiskers, nanowires and sheets, and was 2.4 times that at the median of 31 axes. But it was over 10% below in 5, mostly fcc metals along [1 1 0], whose measurements are themselves doubtful. Over all, the order was right in 84% of the pairs whose measurements differ by over 30%. In a sample of cases, a finer k-mesh with less smearing moved most peaks by under 1%, but several metals' by up to 7%. Where a curve pauses, the mesh can also decide whether that pause counts as the first peak, and so change the value severalfold. Single points in a second code, our DFT code, on the same structures gave most peak stresses within 2%, and all over 1 GPa within 6%. Where PBEsol's peak was estimated in the same way as HSE06's, as a test, it missed that functional's own by 1% at the median, but by over 10% in a few cases.", "peak_stress_GPa": {"r2SCAN": 24.7, "PBEsol": 22.4, "RPBE": 18.8, "HSE06": 26.7}, "agreement": "The methods span 7.9 GPa, or 34% of their mean size.", "strain_at_the_peak_percent": {"r2SCAN": 47.5, "PBEsol": 42.5, "RPBE": 47.5}, "how_the_path_ends": {"r2SCAN, PBEsol and RPBE": "The stress passes through a smooth peak."}, "earlier_instability": "In r²SCAN the path becomes unstable at about 29.8% strain and 19.4 GPa, which is 79% of its highest stress, by a soft phonon at q = (0, 1, 0). Beyond that the crystal would leave this path. It may fail there, or turn into a less symmetric form that carries more, which wasn't followed.", "peak_stress_over_modulus_under_this_load_r2SCAN": 0.477, "unstrained_crystal": {"space_group": "F-43m (216)", "conventional_cell_to_which_the_indices_refer": {"r2SCAN": {"a_ang": 5.668}, "PBEsol": {"a_ang": 5.637}, "RPBE": {"a_ang": 5.811}}, "modulus_under_this_load_from_the_elastic_constants_r2SCAN_GPa": 52, "the_same_from_a_parabola_through_the_path's_first_three_points_r2SCAN_GPa": 52, "structure_r2SCAN": {"cell_ang": [[2.834, 2.834, 0.0], [0.0, 2.834, 2.834], [2.834, 0.0, 2.834]], "atoms_ang": ["Zn 0.000 0.000 0.000", "Se 1.417 1.417 1.417"]}}, "path_r2SCAN": {"columns": ["strain_percent", "stress_GPa", "energy_meV_per_atom", "volume_change_percent", "strain_along_x_percent", "strain_along_y_percent", "the_Zn–Se_bond_that_stretches_most_ang", "gap_eV"], "rows": ["0.0 | -0.01 | 0.0 | 0.0 | 0.0 | 0.0 | 2.454 | 1.85", "1.0 | 0.52 | 0.4 | 0.3 | -0.4 | -0.4 | 2.457 | 1.82", "2.5 | 1.35 | 2.4 | 0.7 | -0.9 | -0.9 | 2.46 | 1.77", "5.0 | 2.84 | 9.7 | 1.4 | -1.7 | -1.7 | 2.468 | 1.68", "7.5 | 4.42 | 22.1 | 2.2 | -2.5 | -2.5 | 2.477 | 1.57", "10.0 | 6.09 | 39.8 | 2.9 | -3.3 | -3.3 | 2.487 | 1.44", "12.5 | 7.84 | 62.9 | 3.8 | -3.9 | -3.9 | 2.499 | 1.3", "15.0 | 9.62 | 91.5 | 4.8 | -4.5 | -4.5 | 2.513 | 1.14", "17.5 | 11.4 | 125.5 | 5.8 | -5.1 | -5.1 | 2.527 | 0.96", "20.0 | 13.2 | 164.8 | 7.0 | -5.6 | -5.6 | 2.544 | 0.77", "22.5 | 14.9 | 209.2 | 8.2 | -6.0 | -6.0 | 2.561 | 0.56", "25.0 | 16.6 | 258.6 | 9.5 | -6.4 | -6.4 | 2.58 | 0.33", "27.5 | 18.1 | 312.5 | 10.9 | -6.7 | -6.7 | 2.599 | 0.0", "30.0 | 19.5 | 370.6 | 12.4 | -7.0 | -7.0 | 2.62 | 0.0", "32.5 | 20.8 | 432.5 | 14.0 | -7.3 | -7.3 | 2.642 | 0.0", "35.0 | 21.9 | 497.7 | 15.5 | -7.5 | -7.5 | 2.664 | 0.0", "37.5 | 22.9 | 565.9 | 17.3 | -7.6 | -7.6 | 2.687 | 0.0", "40.0 | 23.6 | 636.2 | 19.0 | -7.8 | -7.8 | 2.711 | 0.0", "42.5 | 24.2 | 708.3 | 20.5 | -8.0 | -8.0 | 2.734 | 0.0", "45.0 | 24.6 | 781.6 | 22.0 | -8.3 | -8.3 | 2.757 | 0.0", "47.5 | 24.7 | 855.0 | 22.9 | -8.7 | -8.7 | 2.777 | 0.0", "50.0 | 24.4 | 927.4 | 23.7 | -9.2 | -9.2 | 2.798 | 0.0", "52.5 | 23.7 | 996.4 | 22.3 | -10.5 | -10.5 | 2.809 | 0.0"]}, "tests_of_stability_r2SCAN": {"columns": ["strain_percent", "lowest_phonon", "stiffness_of_the_softest_long_wave_GPa"], "rows": ["27.5 | 1.40 THz at q = (0, 0.5, -0.5) | 1.6", "30.0 | 0.48i THz at q = (0, 1, 0) | 1.0", "32.5 | 2.19i THz at q = (0, 1, 0) | -0.6", "35.0 | 3.07i THz at q = (0, 1, 0) | -5.4", "37.5 | 3.73i THz at q = (0, 1, 0) | -10.2", "42.5 | 4.76i THz at q = (0, 1, 0) | –"]}, "path_PBEsol_strain_percent_and_stress_GPa": "0.0 0.0; 1.0 0.5; 2.5 1.3; 5.0 2.74; 7.5 4.28; 10.0 5.87; 12.5 7.55; 15.0 9.26; 17.5 11.0; 20.0 12.7; 22.5 14.3; 25.0 15.8; 27.5 17.3; 30.0 18.6; 32.5 19.8; 35.0 20.8; 37.5 21.6; 40.0 22.2; 42.5 22.4; 45.0 22.1; 47.5 21.2", "path_RPBE_strain_percent_and_stress_GPa": "0.0 0.02; 1.0 0.46; 2.5 1.18; 5.0 2.45; 7.5 3.79; 10.0 5.2; 12.5 6.63; 15.0 8.06; 17.5 9.46; 20.0 10.8; 22.5 12.1; 25.0 13.3; 27.5 14.5; 30.0 15.5; 32.5 16.4; 35.0 17.1; 37.5 17.7; 40.0 18.2; 42.5 18.6; 45.0 18.7; 47.5 18.8; 50.0 18.5; 52.5 18.0", "at_the_highest_stress_r2SCAN": {"space_group": "I-4m2 (119)", "stresses_xx_yy_zz_yz_xz_xy_GPa_tension_positive": [0.0, 0.0, 24.7, 0.0, 0.0, 0.0], "bonds_in_the_cell_with_their_lengths_unstrained_and_here_ang": ["4 Zn–Se: 2.45 to 2.78"], "structure": {"cell_ang": [[2.587, 2.587, 0.0], [0.0, 2.587, 4.18], [2.587, 0.0, 4.18]], "atoms_ang": ["Zn 0.000 0.000 0.000", "Se 1.293 1.293 2.090"]}}, "gaps_there_on_HSE06's_mesh_eV": {"HSE06": 0.0, "r2SCAN": 0.0}, "run_times": ["r²SCAN relaxation of the crystal, in VASP (2 atoms): 161 s on 16 vCPUs (AMD EPYC).", "r²SCAN relaxations along the path, in VASP, 2 runs (2 atoms): 486 to 1,215 s each on 16 vCPUs (AMD EPYC).", "r²SCAN single point at the peak, and a trial of moments, in VASP (2 atoms): 237 s on 16 vCPUs (Intel Xeon).", "HSE06 single point at the peak, in VASP (2 atoms): 159 s on 32 vCPUs (AMD EPYC).", "r²SCAN single point at the peak, in VASP (2 atoms): 21 s on 16 vCPUs (Intel Xeon).", "r²SCAN phonons and stiffness of the unstrained crystal, in VASP (32 atoms): 2,553 s on 32 vCPUs (AMD EPYC).", "r²SCAN phonons and stiffness of the strained crystal, in VASP, 6 runs (32 atoms): 3,666 to 5,992 s each on 32 vCPUs (AMD EPYC, Intel Xeon).", "PBEsol relaxation of the crystal, in VASP (2 atoms): 54 s on 16 vCPUs (AMD EPYC).", "PBEsol relaxations along the path, in VASP (2 atoms): 424 s on 16 vCPUs (Intel Xeon).", "RPBE relaxation of the crystal, in VASP (2 atoms): 46 s on 16 vCPUs (Intel Xeon).", "RPBE relaxations along the path, in VASP (2 atoms): 559 s on 16 vCPUs (Intel Xeon)."]}